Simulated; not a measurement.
{"subject": "Diffusion of H along the coincidence interface of Rh(111) with Ta-terminated WC-type TaN(0001)", "series": ["Solutes and the host's own atoms diffusing along the coincidence interface of Rh(111) with Ta-terminated WC-type TaN(0001), in which the moving element changes", "Diffusion of H along interfaces of Rh (fcc), in which the liner or cap changes"], "method": "Plane-wave PAW r²SCAN, at a cutoff of 510 eV, with no spin–orbit coupling, zero-point energy, tunnelling or entropy. The periodic cell has 187 sites and one defect, 10.7 Å from its images. Its size is fixed, as are the atoms at its second interface, 13.3 Å away through the Rh and 10.9 Å on the other side. The perfect crystal's cell has 108 sites, and meshes that are about as dense. A learned potential proposed the defect's forms and the hops between them, some of several atoms at once, from 4.5 Å into the Rh, where heights are negative, to 1.0 Å beyond the interface. The guest wasn't tried on the sites of the TaN or inside that, where it may lie lower. An optimiser of ours then relaxed on r²SCAN's forces the forms that might be lowest, and the forms and saddles of the lowest routes, aiming at 0.03 eV/Å, on 4 k-points and with a Gaussian smearing of 0.25 eV. Those runs had no spin. Hops in which atoms pass from site to site in a ring round the cell were left out. Each relaxed hop was traced from end to end, in steps that move no atom by more than about 0.7 Å, so a short one may have no points but its ends and its top. No frequencies were calculated. Each energy is a single point on 25 k-points, with a search for lower electronic states, extrapolated from a smearing of 0.15 eV. There the program solves a few k-points and interpolates to the rest, and the search's trials take a coarser mesh. The other methods are such single points on r²SCAN's deciding structures, on 25 k-points, scaled to their own volume of Rh: PBEsol (480 eV, lengths × 0.9943) and RPBE (480 eV, lengths × 1.0142). Lengths, charges and moments are r²SCAN's. A route is a chain of hops that carries H on without end, at least partly along the named direction, and its migration barrier is its highest point over that defect's lowest form. Each activation energy counts from the lowest state in its own cell, so where the interface binds the mover it can have a higher one than the crystal and still carry more. An activation energy adds the cost of forming that defect from the lowest state of H in the same cell, with the host's atoms taken from or given to the perfect crystal. H was made to travel only as an interstitial.", "known_errors": "In random cases without a gap, a second search, twice as hard and on another potential, changed the easiest direction's value by 0.03 eV on average (2% of the mean value), and by over 0.1 eV in 4 of 32, and the other direction's by 0.02 eV on average (1% of the mean value), and by over 0.1 eV in 3 of 32. In tests, mostly of metals' grain boundaries, a new search in a cell of about twice the area changed the easiest direction's value by 0.15 eV on average (8% of the mean value), and by over 0.1 eV in 7 of 12, and the other direction's by 0.13 eV on average (6% of the mean value), and by over 0.1 eV in 3 of 11. One ordered boundary or interface at 0 K isn't a real one, which is more disordered and has many routes.", "lab_check": "This sort missed its lab check, of activation energies along wires' interfaces. Differences between liners or caps were off by 0.39 eV, or 128% of their measured size. Real liners and caps are often amorphous, and ours are crystals.", "clean_interface": {"method": "r²SCAN", "surface_cells_of_wire_and_partner": [16, 13], "angle_between_their_shortest_lattice_vectors_deg": 13.9, "wire_strain_percent": 0, "partner_principal_strains_percent": [1.5, 1.5], "wire_thickness_A": 13.3, "partner_thickness_A": 10.9, "wire_atoms_in_a_full_layer": 16, "wire_atoms_added_at_the_interface": 0, "wires_outer_layers": [{"atoms": 16, "spacing_from_the_partners_first_layer_A": 2.23}], "pairs_across_the_interface": {"Rh-N": {"shortest_A": 3.6}, "Rh-Ta": {"shortest_A": 2.46, "within_3.74_A": {"pairs_per_nm2": 54.0, "mean_A": 2.97}}}, "work_of_separation_J_m2": 5.8, "work_of_parting_one_layer_within_the_wire_J_m2": 3.48, "found_by": "learned potentials' searches over translations and the number of the wire's atoms, with the lowest forms relaxed in r²SCAN. The orientation and termination were chosen, and the interface was kept sharp."}, "in_the_perfect_crystal": [{"defect": "H on a site", "searched": {"PET-MAD": {"starts": 5, "forms": 1}, "r²SCAN": {"forms": 1}}, "forms": [{"form": "A", "H": {"neighbours_A": {"Rh": [1.81, 1.81, 1.81]}, "next_atom_beyond_those_A": 2.94, "Voronoi_volume_A3": 12.0, "from_the_nearest_Rh_site_A": 1.25, "Bader_charge_e": -0.11}, "over_the_lowest_form_eV": {"r²SCAN": 0.0}}], "lowest_form_over_the_lowest_state_of_H_here_eV": {"r²SCAN": 1.33, "PBEsol": 1.6, "RPBE": 1.29}}, {"defect": "H as an interstitial", "searched": {"PET-MAD": {"starts": 23, "forms": 2, "paths": 8}, "r²SCAN": {"forms": 2, "paths": 1}}, "forms": [{"form": "A", "H": {"neighbours_A": {"Rh": [1.94, 1.94, 1.94, 1.94, 1.94, 1.94]}, "next_atom_beyond_those_A": 3.3, "Voronoi_volume_A3": 7.3, "Bader_charge_e": -0.1}, "over_the_lowest_form_eV": {"r²SCAN": 0.0}}, {"form": "B", "H": {"neighbours_A": {"Rh": [1.74, 1.74, 1.74, 1.74]}, "next_atom_beyond_those_A": 3.16, "Voronoi_volume_A3": 8.3, "Bader_charge_e": -0.18}, "over_the_lowest_form_eV": {"r²SCAN": 0.24}}], "lowest_form_over_the_lowest_state_of_H_here_eV": {"r²SCAN": 0.0, "PBEsol": 0.0, "RPBE": 0.0}, "main_hops": [{"hop": 1, "between_forms": ["A", "B"], "atoms_that_move_A": [["H", 1.64]], "H_at_the_top": {"neighbours_A": {"Rh": [1.67, 1.67, 1.68]}, "next_atom_beyond_those_A": 2.21, "Voronoi_volume_A3": 8.2, "Bader_charge_e": -0.14}, "top_over_its_two_ends_eV": {"r²SCAN": [0.38, 0.14]}, "top_over_the_lowest_form_eV": {"r²SCAN": 0.38}}], "lowest_route_in_any_direction": {"hops_in_a_repeat": 2, "repeat_A": 2.69, "highest_hop": 1, "migration_barrier_eV": {"r²SCAN": 0.38, "PBEsol": 0.49, "RPBE": 0.37}}}], "at_the_interface": [{"defect": "H on a site", "searched": {"PET-MAD": {"starts": 28, "forms": 13}, "r²SCAN": {"forms": 2}}, "forms": [{"form": "A", "H": {"height_A": -1.86, "neighbours_A": {"Rh": [1.78, 1.94, 1.95, 2.17]}, "next_atom_beyond_those_A": 2.5, "Voronoi_volume_A3": 11.1, "from_the_nearest_Rh_site_A": 1.47, "Bader_charge_e": -0.1}, "over_the_lowest_form_eV": {"r²SCAN": 0.0}}], "lowest_form_over_the_lowest_state_of_H_here_eV": {"r²SCAN": 1.41, "PBEsol": 1.34, "RPBE": 1.34}}, {"defect": "H as an interstitial", "searched": {"PET-MAD": {"starts": 133, "forms": 47, "paths": 527}, "r²SCAN": {"forms": 9, "paths": 8, "further_tops_looked_at": 2}}, "forms": [{"form": "A", "H": {"height_A": 0.65, "neighbours_A": {"Ta": [1.89, 1.89, 1.89]}, "next_atom_beyond_those_A": 2.48, "Voronoi_volume_A3": 9.8, "Bader_charge_e": -0.59}, "over_the_lowest_form_eV": {"r²SCAN": 0.0}}, {"form": "B", "H": {"height_A": -2.31, "neighbours_A": {"Rh": [1.84, 1.9, 1.93, 1.98, 2.09, 2.11]}, "next_atom_beyond_those_A": 3.25, "Voronoi_volume_A3": 7.7, "Bader_charge_e": -0.11}, "over_the_lowest_form_eV": {"r²SCAN": 0.34}}, {"form": "C", "H": {"height_A": -2.27, "neighbours_A": {"Rh": [1.83, 1.93, 1.97, 2.0, 2.01, 2.03]}, "next_atom_beyond_those_A": 3.18, "Voronoi_volume_A3": 7.5, "Bader_charge_e": -0.11}, "over_the_lowest_form_eV": {"r²SCAN": 0.42}}, {"form": "D", "H": {"height_A": -2.73, "neighbours_A": {"Rh": [1.75, 1.75, 1.77, 1.81]}, "next_atom_beyond_those_A": 3.0, "Voronoi_volume_A3": 8.7, "Bader_charge_e": -0.19}, "over_the_lowest_form_eV": {"r²SCAN": 0.51}}, {"form": "E", "H": {"height_A": -2.73, "neighbours_A": {"Rh": [1.74, 1.76, 1.76, 1.79]}, "next_atom_beyond_those_A": 3.08, "Voronoi_volume_A3": 8.6, "Bader_charge_e": -0.18}, "over_the_lowest_form_eV": {"r²SCAN": 0.53}}, {"form": "F", "H": {"height_A": -1.74, "neighbours_A": {"Rh": [1.74, 1.75, 1.75, 1.83]}, "next_atom_beyond_those_A": 2.93, "Voronoi_volume_A3": 8.5, "Bader_charge_e": -0.17}, "over_the_lowest_form_eV": {"r²SCAN": 0.58}}], "lowest_form_over_the_lowest_state_of_H_here_eV": {"r²SCAN": 0.0, "PBEsol": 0.0, "RPBE": 0.0}, "main_hops": [{"hop": 1, "between_forms": ["D", "C"], "atoms_that_move_A": [["H", 1.61]], "H_at_the_top": {"height_A": -2.52, "neighbours_A": {"Rh": [1.68, 1.71, 1.75]}, "next_atom_beyond_those_A": 2.26, "Voronoi_volume_A3": 8.4, "Bader_charge_e": -0.14}, "top_over_its_two_ends_eV": {"r²SCAN": [0.14, 0.23]}, "top_over_the_lowest_form_eV": {"r²SCAN": 0.65}}, {"hop": 2, "between_forms": ["D", "B"], "atoms_that_move_A": [["H", 1.58]], "H_at_the_top": {"height_A": -2.61, "neighbours_A": {"Rh": [1.66, 1.68, 1.75]}, "next_atom_beyond_those_A": 2.24, "Voronoi_volume_A3": 8.5, "Bader_charge_e": -0.15}, "top_over_its_two_ends_eV": {"r²SCAN": [0.15, 0.33]}, "top_over_the_lowest_form_eV": {"r²SCAN": 0.67}}, {"hop": 3, "between_forms": ["F", "C"], "atoms_that_move_A": [["H", 1.51]], "H_at_the_top": {"height_A": -1.86, "neighbours_A": {"Rh": [1.7, 1.7, 1.75]}, "next_atom_beyond_those_A": 2.2, "Voronoi_volume_A3": 8.4, "Bader_charge_e": -0.14}, "top_over_its_two_ends_eV": {"r²SCAN": [0.09, 0.25]}, "top_over_the_lowest_form_eV": {"r²SCAN": 0.67}}, {"hop": 4, "between_forms": ["E", "B"], "atoms_that_move_A": [["H", 1.66]], "H_at_the_top": {"height_A": -2.58, "neighbours_A": {"Rh": [1.68, 1.68, 1.75]}, "next_atom_beyond_those_A": 2.27, "Voronoi_volume_A3": 8.5, "Bader_charge_e": -0.14}, "top_over_its_two_ends_eV": {"r²SCAN": [0.14, 0.34]}, "top_over_the_lowest_form_eV": {"r²SCAN": 0.68}}], "lowest_route_along_[-101]": {"hops_in_a_repeat": 10, "repeat_A": {"[-101]": 10.75, "[1-21]": 0.0}, "highest_hop": 4, "migration_barrier_eV": {"r²SCAN": 0.68, "PBEsol": 0.64, "RPBE": 0.58}}, "lowest_route_along_[1-21]": {"hops_in_a_repeat": 10, "repeat_A": {"[-101]": 5.37, "[1-21]": 9.31}, "highest_hop": 4, "migration_barrier_eV": {"r²SCAN": 0.68, "PBEsol": 0.64, "RPBE": 0.58}}}], "result": {"in the perfect crystal": {"carried_in_r²SCAN_by": "H as an interstitial", "activation_energy_eV": {"r²SCAN": 0.38, "PBEsol": 0.49, "RPBE": 0.37}}, "along [-101]": {"carried_in_r²SCAN_by": "H as an interstitial", "activation_energy_eV": {"r²SCAN": 0.68, "PBEsol": 0.64, "RPBE": 0.58}}, "along [1-21]": {"carried_in_r²SCAN_by": "H as an interstitial", "activation_energy_eV": {"r²SCAN": 0.68, "PBEsol": 0.64, "RPBE": 0.58}}, "segregation_energy_eV_negative_if_bound": {"r²SCAN": -0.49, "PBEsol": -0.33, "RPBE": -0.41}, "easiest_top_over_the_lowest_state_in_the_perfect_crystal_eV": {"r²SCAN": 0.18, "PBEsol": 0.3, "RPBE": 0.17}, "easiest_direction_less_the_perfect_crystal_eV": {"r²SCAN": 0.3, "PBEsol": 0.15, "RPBE": 0.21}, "agreement": "The methods agree on the sign. In r²SCAN, PBEsol and RPBE the activation energy is higher along the interface. They span 0.15 eV, or 50% of the largest.", "with_the_segregation_energy_counted": {"about": "That difference plus the segregation energy is the change in the activation energy of the flux of H, while it's dilute and in equilibrium with the perfect crystal. A strongly bound one soon fills its sites, and then gains less.", "easiest_direction_less_the_perfect_crystal_eV": {"r²SCAN": -0.19, "PBEsol": -0.19, "RPBE": -0.2}, "agreement": "The methods agree on the sign. In r²SCAN, PBEsol and RPBE that flux has a lower activation energy along the interface. They span 0.01 eV, or 5% of the largest."}, "log10_rates": {"about": "The common logarithm of (kT/h) exp(−E/kT), per second, with that activation energy as E. The prefactor is assumed, and entropies and correlation are left out, so it may be off by a few powers of ten.", "at_100_C": {"easiest direction": {"r²SCAN": 3.7, "PBEsol": 4.2, "RPBE": 5.1, "spread": 1.4}, "perfect crystal": {"r²SCAN": 7.8, "PBEsol": 6.3, "RPBE": 7.9, "spread": 1.6}}, "at_400_C": {"easiest direction": {"r²SCAN": 8.1, "PBEsol": 8.4, "RPBE": 8.8, "spread": 0.7}, "perfect crystal": {"r²SCAN": 10.3, "PBEsol": 9.5, "RPBE": 10.4, "spread": 0.9}}}}, "structures": {"of": "H as an interstitial, at the interface, relaxed in r²SCAN", "cell_A": [[10.7495, 0.0, 0.0], [-5.3747, 9.3093, 0.0], [-5.3747, 3.1031, 24.1894]], "interface_at_z_A": 12.09, "symbols": "Rh Rh Rh Rh Rh Rh Rh Rh Rh Rh Rh Rh Rh Rh Rh Rh N N N N N N N N N N N N N Ta Ta Ta Ta Ta Ta Ta Ta Ta Ta Ta Ta Ta Rh Rh Rh Rh Rh Rh Rh Rh Rh Rh Rh Rh Rh Rh Rh Rh Rh Rh Rh Rh Rh Rh Rh Rh Rh Rh Rh Rh Rh Rh Rh Rh Rh Rh Rh Rh Rh Rh Rh Rh Rh Rh Rh Rh Rh Rh Rh Rh Rh Rh Rh Rh Rh Rh Rh Rh Rh Rh Rh Rh Rh Rh Rh Rh Rh Rh Rh Rh Rh Rh Rh Rh Rh Rh Rh Rh Rh Rh Rh Rh Ta Ta Ta Ta Ta Ta Ta Ta Ta Ta Ta Ta Ta N N N N N N N N N N N N N Ta Ta Ta Ta Ta Ta Ta Ta Ta Ta Ta Ta Ta N N N N N N N N N N N N N Ta Ta Ta Ta Ta Ta Ta Ta Ta Ta Ta Ta Ta H", "lowest_form_A": [[0.38, 0.38, 0.05], [-6.38, 5.85, 24.04], [-7.96, 8.1, 24.03], [-3.88, 7.31, 0.05], [3.0, 0.16, 0.05], [-3.61, 5.72, 24.09], [-5.05, 8.05, 24.04], [-6.5, 10.25, 24.09], [0.36, 3.27, 24.04], [-1.03, 5.54, 24.03], [-2.44, 8.08, 24.04], [-3.77, 10.33, 24.04], [3.1, 3.51, 24.03], [1.62, 5.72, 23.97], [0.14, 8.04, 24.04], [-1.14, 10.49, 24.09], [-4.19, 4.28, 20.4], [-6.25, 6.43, 20.37], [3.67, 3.55, 20.37], [2.47, 8.57, 20.37], [1.62, 5.72, 20.35], [0.8, 2.88, 20.37], [0.4, 10.71, 20.4], [-0.43, 7.85, 20.37], [-1.28, 5.03, 20.37], [-7.46, 11.48, 20.4], [-2.5, 10.01, 20.39], [-3.35, 7.15, 20.39], [-5.4, 9.31, 20.39], [-2.53, 3.9, 21.87], [-4.65, 5.93, 21.86], [5.28, 3.03, 21.87], [-6.62, 8.07, 21.86], [3.23, 5.2, 21.83], [-2.97, 11.68, 21.86], [-8.63, 10.22, 21.87], [1.27, 7.37, 21.83], [0.37, 4.59, 21.83], [-5.81, 11.04, 21.86], [-0.8, 9.49, 21.86], [-1.66, 6.72, 21.86], [-3.75, 8.82, 21.84], [-3.75, 8.82, 2.24], [0.29, 1.9, 2.18], [-1.1, 4.19, 2.13], [-2.46, 6.49, 2.17], [-1.02, 8.79, 2.18], [3.0, 1.8, 2.17], [1.64, 4.16, 2.12], [0.27, 6.48, 2.12], [1.67, 8.84, 2.13], [5.68, 1.82, 2.13], [4.31, 4.12, 2.13], [2.96, 6.5, 2.12], [4.33, 8.87, 2.17], [8.35, 1.88, 2.13], [6.96, 4.15, 2.13], [5.6, 6.47, 2.18], [-2.4, 8.04, 4.37], [1.63, 1.08, 4.37], [0.29, 3.42, 4.33], [-1.06, 5.73, 4.34], [0.3, 8.03, 4.33], [4.32, 1.05, 4.34], [2.96, 3.39, 4.34], [1.62, 5.72, 4.32], [2.97, 8.04, 4.34], [7.01, 1.06, 4.32], [5.64, 3.38, 4.32], [4.29, 5.71, 4.33], [-5.11, 8.04, 4.37], [-1.06, 1.08, 4.34], [-2.41, 3.41, 4.32], [-3.77, 5.72, 4.34], [-1.04, 7.28, 6.54], [-2.41, 9.61, 6.54], [1.6, 2.63, 6.54], [0.29, 4.95, 6.55], [1.62, 7.26, 6.55], [0.28, 9.6, 6.51], [4.29, 2.63, 6.51], [2.96, 4.95, 6.55], [4.3, 7.25, 6.54], [2.96, 9.57, 6.5], [7.0, 2.62, 6.48], [5.66, 4.94, 6.51], [-3.74, 7.27, 6.54], [-5.1, 9.59, 6.54], [-1.07, 2.61, 6.51], [-2.38, 4.95, 6.5], [0.27, 6.49, 8.77], [-1.09, 8.87, 8.73], [2.93, 1.86, 8.71], [1.63, 4.16, 8.77], [2.97, 6.5, 8.77], [1.58, 8.81, 8.7], [5.61, 1.88, 8.65], [4.32, 4.21, 8.7], [-5.05, 6.49, 8.73], [4.31, 8.78, 8.71], [8.33, 1.78, 8.65], [-3.7, 4.18, 8.65], [-2.38, 6.52, 8.71], [-3.75, 8.82, 8.72], [0.25, 1.8, 8.73], [-1.03, 4.14, 8.7], [1.62, 5.72, 11.12], [0.17, 8.03, 11.03], [-1.1, 10.51, 10.97], [3.07, 3.52, 11.05], [4.34, 5.82, 11.03], [2.8, 8.07, 11.05], [1.52, 10.38, 10.8], [5.72, 3.48, 10.8], [-3.61, 5.69, 10.96], [-5.06, 8.02, 11.0], [-6.54, 10.27, 10.96], [-2.36, 3.3, 10.8], [-1.0, 5.57, 11.05], [-2.41, 8.09, 11.0], [-3.79, 10.36, 11.01], [0.35, 3.31, 11.03], [-2.48, 3.94, 13.2], [-4.64, 5.93, 13.21], [5.22, 3.06, 13.2], [-6.6, 8.06, 13.21], [3.23, 5.21, 13.25], [2.39, 2.36, 13.21], [2.13, 10.16, 13.2], [1.26, 7.36, 13.25], [0.38, 4.58, 13.25], [-0.44, 1.72, 13.21], [-0.8, 9.5, 13.21], [-1.67, 6.74, 13.21], [-3.75, 8.82, 13.2], [-4.19, 4.29, 14.67], [4.5, 6.43, 14.7], [3.67, 3.56, 14.7], [2.47, 8.57, 14.7], [1.62, 5.72, 14.73], [0.8, 2.87, 14.7], [0.39, 10.71, 14.67], [-0.43, 7.86, 14.7], [-1.27, 5.03, 14.7], [-2.08, 2.15, 14.67], [-2.51, 10.01, 14.67], [-3.35, 7.15, 14.67], [-5.4, 9.31, 14.67], [-2.52, 3.81, 16.09], [-4.58, 5.95, 16.09], [5.34, 3.08, 16.09], [-6.64, 8.11, 16.1], [3.28, 5.24, 16.11], [2.45, 2.37, 16.1], [2.04, 10.26, 16.09], [1.21, 7.39, 16.11], [0.38, 4.53, 16.11], [-5.82, 10.98, 16.09], [-0.85, 9.53, 16.09], [-1.69, 6.68, 16.1], [-3.75, 8.82, 16.09], [-4.17, 4.28, 17.53], [-6.23, 6.43, 17.53], [3.69, 3.56, 17.53], [2.46, 8.59, 17.53], [1.62, 5.72, 17.54], [0.8, 2.85, 17.53], [0.39, 10.73, 17.53], [-0.44, 7.87, 17.53], [-1.28, 5.0, 17.53], [-7.47, 11.45, 17.53], [-2.51, 10.01, 17.53], [-3.34, 7.15, 17.53], [-5.4, 9.3, 17.53], [-2.52, 3.81, 18.98], [-4.59, 5.95, 18.97], [5.34, 3.08, 18.98], [-6.64, 8.11, 18.97], [3.28, 5.24, 18.96], [-2.92, 11.68, 18.97], [-8.7, 10.26, 18.98], [1.22, 7.39, 18.96], [0.38, 4.53, 18.96], [-5.82, 10.98, 18.97], [-0.85, 9.53, 18.97], [-1.69, 6.67, 18.97], [-3.75, 8.82, 18.97], [1.62, 11.92, 12.74]], "top_of_the_easiest_route_A": [[0.38, 0.38, 0.05], [-6.38, 5.85, 24.04], [-7.96, 8.1, 24.03], [-3.88, 7.31, 0.05], [3.0, 0.16, 0.05], [-3.61, 5.72, 24.09], [-5.05, 8.05, 24.04], [-6.5, 10.25, 24.09], [0.36, 3.27, 24.04], [-1.03, 5.54, 24.03], [-2.44, 8.08, 24.04], [-3.77, 10.33, 24.04], [3.1, 3.51, 24.03], [1.62, 5.72, 23.97], [0.14, 8.04, 24.04], [-1.14, 10.49, 24.09], [-4.19, 4.28, 20.4], [-6.25, 6.43, 20.37], [3.67, 3.55, 20.37], [2.47, 8.57, 20.37], [1.62, 5.72, 20.35], [0.8, 2.88, 20.37], [0.4, 10.71, 20.4], [-0.43, 7.85, 20.37], [-1.28, 5.03, 20.37], [-7.46, 11.48, 20.4], [-2.5, 10.01, 20.39], [-3.35, 7.15, 20.39], [-5.4, 9.31, 20.39], [-2.53, 3.9, 21.87], [-4.65, 5.93, 21.86], [5.28, 3.03, 21.87], [-6.62, 8.07, 21.86], [3.23, 5.2, 21.83], [-2.97, 11.68, 21.86], [-8.63, 10.22, 21.87], [1.27, 7.37, 21.83], [0.37, 4.59, 21.83], [-5.81, 11.04, 21.86], [-0.8, 9.49, 21.86], [-1.66, 6.72, 21.86], [-3.75, 8.82, 21.84], [-3.75, 8.82, 2.24], [0.28, 1.89, 2.17], [-1.1, 4.19, 2.13], [-2.47, 6.48, 2.17], [-1.02, 8.78, 2.17], [3.0, 1.79, 2.17], [1.63, 4.16, 2.12], [0.27, 6.48, 2.12], [1.66, 8.84, 2.13], [5.68, 1.81, 2.12], [4.3, 4.12, 2.13], [2.96, 6.5, 2.12], [4.33, 8.87, 2.16], [8.35, 1.88, 2.13], [6.96, 4.15, 2.13], [5.6, 6.47, 2.17], [-2.4, 8.03, 4.37], [1.62, 1.07, 4.37], [0.28, 3.41, 4.33], [-1.06, 5.72, 4.33], [0.29, 8.02, 4.33], [4.31, 1.04, 4.34], [2.95, 3.39, 4.33], [1.62, 5.71, 4.32], [2.96, 8.04, 4.33], [7.0, 1.05, 4.31], [5.64, 3.37, 4.31], [4.28, 5.7, 4.33], [-5.11, 8.04, 4.37], [-1.06, 1.08, 4.34], [-2.41, 3.4, 4.32], [-3.77, 5.71, 4.34], [-1.05, 7.27, 6.54], [-2.42, 9.6, 6.53], [1.6, 2.63, 6.54], [0.28, 4.94, 6.54], [1.62, 7.26, 6.54], [0.26, 9.6, 6.51], [4.28, 2.62, 6.5], [2.95, 4.94, 6.54], [4.3, 7.24, 6.52], [2.94, 9.58, 6.48], [6.99, 2.61, 6.47], [5.65, 4.92, 6.49], [-3.75, 7.26, 6.53], [-5.11, 9.59, 6.52], [-1.07, 2.61, 6.51], [-2.39, 4.94, 6.51], [0.27, 6.49, 8.76], [-1.11, 8.86, 8.74], [2.92, 1.85, 8.71], [1.62, 4.16, 8.76], [2.95, 6.49, 8.76], [1.56, 8.81, 8.71], [5.6, 1.87, 8.65], [4.3, 4.18, 8.7], [-5.02, 6.4, 8.68], [4.24, 8.85, 8.65], [8.31, 1.79, 8.65], [-3.7, 4.16, 8.65], [-2.37, 6.51, 8.72], [-3.76, 8.82, 8.72], [0.25, 1.8, 8.73], [-1.04, 4.13, 8.71], [1.62, 5.72, 11.12], [0.18, 8.02, 11.02], [-1.11, 10.51, 10.97], [3.06, 3.52, 11.03], [4.34, 5.8, 11.02], [2.81, 8.06, 11.05], [1.51, 10.39, 10.82], [5.72, 3.48, 10.82], [-3.6, 5.68, 10.97], [-5.03, 8.01, 11.16], [-6.53, 10.27, 10.97], [-2.37, 3.28, 10.82], [-1.0, 5.57, 11.04], [-2.39, 8.09, 11.03], [-3.79, 10.35, 11.02], [0.35, 3.31, 11.03], [-2.53, 3.89, 13.2], [-4.64, 5.93, 13.21], [5.29, 3.04, 13.2], [-6.63, 8.08, 13.23], [3.24, 5.2, 13.24], [2.41, 2.38, 13.21], [2.12, 10.23, 13.2], [1.27, 7.37, 13.25], [0.37, 4.58, 13.25], [-0.43, 1.73, 13.21], [-0.79, 9.5, 13.21], [-1.66, 6.72, 13.21], [-3.72, 8.84, 13.24], [-4.18, 4.28, 14.67], [4.5, 6.43, 14.7], [3.68, 3.56, 14.7], [2.47, 8.58, 14.71], [1.63, 5.72, 14.72], [0.8, 2.88, 14.7], [0.4, 10.71, 14.67], [-0.42, 7.86, 14.7], [-1.27, 5.03, 14.7], [-2.08, 2.16, 14.67], [-2.49, 10.02, 14.68], [-3.34, 7.15, 14.67], [-5.4, 9.31, 14.68], [-2.52, 3.82, 16.09], [-4.58, 5.96, 16.1], [5.35, 3.09, 16.09], [-6.64, 8.11, 16.1], [3.28, 5.24, 16.11], [2.46, 2.38, 16.1], [2.05, 10.26, 16.09], [1.22, 7.39, 16.11], [0.38, 4.53, 16.11], [-5.81, 10.98, 16.1], [-0.84, 9.54, 16.1], [-1.69, 6.68, 16.1], [-3.75, 8.82, 16.1], [-4.17, 4.28, 17.54], [-6.23, 6.44, 17.54], [3.7, 3.56, 17.54], [2.46, 8.59, 17.54], [1.63, 5.72, 17.54], [0.8, 2.86, 17.54], [0.39, 10.73, 17.54], [-0.44, 7.87, 17.54], [-1.28, 5.01, 17.54], [-7.47, 11.46, 17.54], [-2.5, 10.01, 17.54], [-3.34, 7.15, 17.54], [-5.4, 9.31, 17.54], [-2.52, 3.82, 18.98], [-4.59, 5.95, 18.97], [5.34, 3.08, 18.98], [-6.64, 8.11, 18.97], [3.28, 5.24, 18.96], [-2.92, 11.68, 18.97], [-8.7, 10.26, 18.98], [1.22, 7.39, 18.97], [0.38, 4.53, 18.96], [-5.82, 10.98, 18.97], [-0.85, 9.53, 18.97], [-1.69, 6.68, 18.97], [-3.75, 8.82, 18.97], [-0.22, -1.56, 9.52]]}, "run_times": ["search for forms and paths on the learned potential PET-MAD, 12 runs (108 to 188 atoms): 2 to 1,473 s each on 8 vCPUs (AMD EPYC, Intel Xeon).", "search for forms and paths on the learned potential PET-MAD (188 atoms): 5,239 s on 16 vCPUs (Intel Xeon).", "r²SCAN relaxations of forms, paths and saddles in the DFT code, 21 runs (187 to 188 atoms): 385 to 2,821 s each on 16 vCPUs (AMD EPYC, Intel Xeon).", "r²SCAN single point, with a search for lower electronic states, in the DFT code, 12 runs (108 to 188 atoms): 38 to 107 s each on one H100.", "PBEsol stresses of the perfect crystal, for its lattice, in the DFT code (1 atoms): 6 s on 16 vCPUs (AMD EPYC).", "PBEsol single point, with a search for lower electronic states, in the DFT code, 7 runs (108 to 188 atoms): 21 to 69 s each on one H100.", "RPBE stresses of the perfect crystal, for its lattice, in the DFT code (1 atoms): 5 s on 16 vCPUs (AMD EPYC).", "RPBE single point, with a search for lower electronic states, in the DFT code, 7 runs (108 to 188 atoms): 22 to 57 s each on one H100.", "r²SCAN single point, with a search for lower electronic states, in the DFT code (187 atoms): 94 s on one H200.", "PBEsol single point, with a search for lower electronic states, in the DFT code, 2 runs (108 to 187 atoms): 21 to 45 s each on one H200.", "RPBE single point, with a search for lower electronic states, in the DFT code, 2 runs (108 to 187 atoms): 22 to 50 s each on one H200.", "r²SCAN relaxations of forms, paths and saddles in the DFT code, 4 runs (108 to 109 atoms): 392 to 655 s each on 8 vCPUs (Intel Xeon).", "r²SCAN single point, with a search for lower electronic states, in the DFT code, 4 runs (108 to 109 atoms): 302 to 1,142 s each on 16 vCPUs (AMD EPYC 9R45, Intel Xeon)."]}